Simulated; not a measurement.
{"series": "Pairs of N on a site of O with a defect on a site of O in rutile SnO2, at the charge +1", "what_changes": "the partner", "about": "These values are gathered from the members' own records, and the series may have further members that aren't given here. A pair of members is compared in the methods that have both. The methods disagree on it if two put it in opposite orders, each by more than any stated margin, and it's otherwise too close to tell if one is within that margin. Signs are counted likewise. A percentage is null where the mean size is within the margin. Agreement between methods doesn't show that they're right.", "quantities": [{"quantity": "the relaxation volume with the Fermi level tied to the conduction band's edge, in Å³", "methods_and_checks": ["Plane-wave PAW DFT, from supercells' stresses, with each method on its own lattice. Against measurements, and as a share of their mean size, HSE06 missed the volumes of 12 dopants in Si, Ge, GaAs and diamond by 20% on average, the pressure shifts of 16 levels in Si, Ge, GaAs and InP by 19%, and the traceless dipoles of 6 defects in Si and diamond by 26%, with every clear sign right. Most of those levels' shifts are largely the band's own. No other host was checked, and so no oxide or nitride."], "members": [{"member": "F on a site of O", "HSE06": 12.5, "DD-r²SCAN": 12.1, "r²SCAN": 12.1}, {"member": "a vacancy of O", "HSE06": 12.0, "DD-r²SCAN": 11.5, "r²SCAN": 11.6}], "agreement": {"margin": 0.7, "all methods": {"on_each_member's_sign": {"agree": 2, "disagree": 0}, "on_each_pair's_order": {"agree": 0, "disagree": 0, "too_close_to_tell": 1}}, "DD-r²SCAN against HSE06": {"on_each_member's_sign": {"agree": 2, "disagree": 0}, "on_each_pair's_order": {"agree": 0, "disagree": 0, "too_close_to_tell": 1}, "mean_difference": -0.45, "mean_absolute_difference_as_percent_of_the_mean_size": 3.7, "mean_absolute_difference_in_changes_between_members_as_percent_of_their_mean_size": null}, "r²SCAN against HSE06": {"on_each_member's_sign": {"agree": 2, "disagree": 0}, "on_each_pair's_order": {"agree": 0, "disagree": 0, "too_close_to_tell": 1}, "mean_difference": -0.4, "mean_absolute_difference_as_percent_of_the_mean_size": 3.3, "mean_absolute_difference_in_changes_between_members_as_percent_of_their_mean_size": null}}}]}